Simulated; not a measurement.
{"series": "The 180° wall on (21-30), an IDB* with a kink every 2½ cells, whose step moves those kinks, in AlN with about 25% of its Al replaced, in arrangement 2", "what_changes": "the guests", "about": "These values are gathered from the members' own records, and the series may have further members that aren't given here. A pair of members is compared in the methods that have both. The methods disagree on it if two put it in opposite orders, each by more than any stated margin, and it's otherwise too close to tell if one is within that margin. Signs are counted likewise. A percentage is null where the mean size is within the margin. Agreement between methods doesn't show that they're right.", "quantities": [{"quantity": "the wall's energy, in mJ/m²", "methods_and_checks": ["Plane-wave PAW DFT at 0 K in the DFT code. The structures are r²SCAN+rVV10's, and the other methods are single points on those, scaled to their own lattices. No directly measured wall energy was found to check these against."], "members": [{"member": "Ga", "r²SCAN+rVV10": 322.0, "r²SCAN": 306.0, "PBEsol": 312.0, "LDA": 330.0, "HSE06": 307.0}, {"member": "Sc", "r²SCAN+rVV10": 217.0, "r²SCAN": 207.0, "PBEsol": 205.0, "LDA": 216.0, "HSE06": 205.0}, {"member": "Y", "r²SCAN+rVV10": 186.0, "r²SCAN": 175.0, "PBEsol": 175.0, "LDA": 186.0, "HSE06": 171.0}], "agreement": {"margin": 10.0, "all methods": {"on_each_member's_sign": {"agree": 3, "disagree": 0}, "on_each_pair's_order": {"agree": 3, "disagree": 0}}, "r²SCAN against r²SCAN+rVV10": {"on_each_member's_sign": {"agree": 3, "disagree": 0}, "on_each_pair's_order": {"agree": 3, "disagree": 0}, "mean_difference": -12.3, "mean_absolute_difference_as_percent_of_the_mean_size": 5.1, "mean_absolute_difference_in_changes_between_members_as_percent_of_their_mean_size": 4.4}, "PBEsol against r²SCAN+rVV10": {"on_each_member's_sign": {"agree": 3, "disagree": 0}, "on_each_pair's_order": {"agree": 3, "disagree": 0}, "mean_difference": -11.0, "mean_absolute_difference_as_percent_of_the_mean_size": 4.6, "mean_absolute_difference_in_changes_between_members_as_percent_of_their_mean_size": 1.5}, "LDA against r²SCAN+rVV10": {"on_each_member's_sign": {"agree": 3, "disagree": 0}, "on_each_pair's_order": {"agree": 3, "disagree": 0}, "mean_difference": 2.33, "mean_absolute_difference_as_percent_of_the_mean_size": 1.2, "mean_absolute_difference_in_changes_between_members_as_percent_of_their_mean_size": 6.6}, "HSE06 against r²SCAN+rVV10": {"on_each_member's_sign": {"agree": 3, "disagree": 0}, "on_each_pair's_order": {"agree": 3, "disagree": 0}, "mean_difference": -14.0, "mean_absolute_difference_as_percent_of_the_mean_size": 5.8, "mean_absolute_difference_in_changes_between_members_as_percent_of_their_mean_size": 2.2}}}]}